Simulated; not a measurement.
{"formula": "Y2TeSe", "space_group": "P6_3/mmc", "property": "orbital make-up of the electronic states", "method": {"name": "r²SCAN+rVV10, with Löwdin's projections of the states", "program": "our DFT code", "known_error": "In our tests on 61 crystals, our DFT code and VASP agreed within 0.05 eV on a centre and 1 point on a share nine times in ten, but another choice of orbitals often changes a share by 10 to 60% of itself, and typically moves a centre by 0.1 eV, or by 0.3 for an early metal's d and 0.7 for a metal's p."}, "notes": ["Our DFT code projects the states on free atoms' orbitals, made orthogonal by Löwdin's method, and our own script averages over energy, so counts and shares are approximate.", "A shell's centre is the mean energy of the middle 80% of its filled states, over all its element's atoms, and its marks are the means around their 10% and 90% points. Its count includes its share of the bonds, so a formally empty shell has one too.", "Energies are from the Fermi level, and states are counted down to −17 eV. A shell may have gaps between its marks, so its centre is a mean and needn't be a level. Weight in a distant band can pull a mark far out, and the centre too.", "Densities of states are of both spins, and are converged to about 5%, except beside narrow peaks and in dips. Those at the Fermi level are averaged over about 0.1 eV, so beside a steep edge they take in its tail.", "The rest of the states lies in shells that aren't named, such as most elements' outer s, or in no orbital, as between the atoms. Most metals' empty p shells aren't projected on, so their neighbours' counts and shares take in part of that weight.", "The d shell of Y is wide enough to take in part of the neighbours' states, so its weight in the filled states and at the Fermi level can be too high.", "These states are calculated without spin–orbit coupling, which would split Se 4p and Te 5p."], "caution": "The crystal's structure or ground state is in some doubt; see the notes after the results.", "structure": {"cell": {"a": 4.126, "c": 14.186}, "sites": [["Y", "4f", "1/3", "2/3", 0.6082], ["Te", "2c", "1/3", "2/3", 0.25], ["Se", "2a", 0, 0, 0]], "relaxed_in": "r²SCAN+rVV10", "starting_structure": "a guess, made by putting other elements into another crystal's structure, and relaxing or resizing it with learned potentials"}, "values": {"filled_shells": {"Y 4d": {"electrons_per_atom": 2.3, "centre_eV": null, "lower_mark_eV": null, "upper_mark_eV": -0.5}, "Te 5s": {"electrons_per_atom": 1.6, "centre_eV": -12.65, "lower_mark_eV": -13.0, "upper_mark_eV": -12.2}, "Te 5p": {"electrons_per_atom": 4.5, "centre_eV": -4.25, "lower_mark_eV": -5.7, "upper_mark_eV": -3.1}, "Se 4p": {"electrons_per_atom": 4.5, "centre_eV": -5.46, "lower_mark_eV": -6.4, "upper_mark_eV": -4.5}}, "states_at_the_fermi_level_per_eV_per_atom": 0.27, "mean_states_per_eV_per_atom_in_ranges_from_the_fermi_level": {"−1.5 to 0 eV": 0.32, "−0.3 to 0 eV": 0.2, "0 to 0.3 eV": 0.41, "0 to 1.5 eV": 0.7}, "shares_at_the_fermi_level_percent": {"Y 4d": 87, "Te 5p": 3, "Se 4p": 3, "the rest": 7}, "states_at_the_fermi_level_per_eV_per_atom_of_its_element": {"Y 4d": 0.47, "Te 5s": 0.004, "Te 5p": 0.037, "Se 4p": 0.027}}, "ground_state": {"method": "r²SCAN+rVV10", "program": "our DFT code", "energy_above_hull_meV_per_atom": 0, "magnetic_order": "none"}, "notes_on_the_results": {"notes": ["Part of Y 4d lies far down, among the s bands, which pull its lower mark down to −9.8 eV, and can pull its centre too, which comes out at −3.45 eV, so neither is given as a value.", "Within 1.5 eV of the Fermi level the density of states, per eV and atom and averaged over about 0.1 eV, is highest (1.15) at +1.10 eV. Within 1.5 eV of the Fermi level it is lowest (0.13) at the lower end of that range.", "The remaining notes are on the crystal's structure and ground state.", "Learned potentials relaxed some other structures of this formula and put them higher, and DFT didn't calculate them, so one may still be lower."]}, "run_times": {"this_property": ["Our DFT code, r²SCAN+rVV10 single point with density of states (8 atoms, 300 k-points, 1,620-point k-mesh for the density of states): 15 s on 16 vCPUs (Intel Xeon)."]}}